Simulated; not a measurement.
{"property": "segregation of a dopant, solute or vacancy to a planar fault", "host": "SiC", "host_structure": "zinc-blende", "fault": "intrinsic stacking fault on (1 1 1)", "guest": "O on a site of Si, neutral", "series": ["Guests on sites of Si at the intrinsic stacking fault on (1 1 1) in zinc-blende SiC"], "definition": "A segregation energy is that of the cell with the guest at a site, less that with it at the reference, 12.9 Å from the fault's middle. A negative one means that the fault binds the guest. The record is for this charge alone, which needn't be the stable one.", "method": "r²SCAN, with plane waves and PAW, in a fixed periodic cell of 264 sites, in which the faults lie 28 Å apart and the guest 10.7 Å from its images. The learned potential PET-MAD, which knows no charge, relaxed 24 starts, with the guest or its neighbours pushed off each site. r²SCAN relaxed every atom, from each ideal site and from a form off it, and from six pushes of the guest or a neighbour, shaken and without symmetry. The plane waves faded out smoothly about a cutoff of 540 eV, with Gaussian smearing of 0.01 eV, and energies are taken to zero width. The k-mesh was 2×2×1, shifted off Γ. The DFT code's search for lower electronic states ran on each final structure, and included magnetic ones. HSE06 and PBEsol repeated the main sites as single points on r²SCAN's structures, at 510 and 510 eV. The structures were scaled by 1.000 for PBEsol, which brings the pure host to that functional's own volume. There is no spin–orbit coupling, and no vibration or temperature. Neighbours are listed out to 2.30 Å, or to 1.22 times the nearest one's distance if that is more.", "known_errors": "No segregation energy has been checked against a measurement. Wider or longer cells moved ten guests' energies by 0.003 eV (3%) on average, and at most by 0.019. A search with about three times the starts, and harder shakes, changed one of 32 cases drawn at random by over 0.01 eV: an interstitial H, by 0.08. None of those guests had a lone pair.", "doubts": ["Some of these results are doubtful; see the notes after them."], "segregation_energy_on_the_site_nearest_the_fault's_middle_eV": {"r2SCAN": -0.012, "HSE06": -0.015, "PBEsol": -0.015}, "agreement": "The methods agree on the sign. They span 0.003, or 21% of their mean size.", "sites": [{"height_ang": 0.32, "segregation_energy_eV": {"r2SCAN": -0.012, "HSE06": -0.015, "PBEsol": -0.015}, "r2SCAN": {"without_the_guest": {"stacking": "hexagonal", "neighbours_ang": "3 C at 1.887, 1 C at 1.892", "bader_charge_e": 2.89}, "neighbours_ang": "1 C at 1.546, 1 C at 1.557", "move_off_the_site_ang": 0.45, "bader_charge_e": -0.85, "moment_muB": 0.0, "gap_on_a_mesh_that_misses_the_band_edges_eV": 1.61}}, {"height_ang": -2.21, "segregation_energy_eV": {"r2SCAN": 0.013, "HSE06": 0.012, "PBEsol": 0.02}, "r2SCAN": {"without_the_guest": {"stacking": "hexagonal", "neighbours_ang": "4 C at 1.889", "bader_charge_e": 2.88}, "neighbours_ang": "1 C at 1.549, 1 C at 1.555", "move_off_the_site_ang": 0.46, "bader_charge_e": -0.85, "moment_muB": 0.0, "gap_on_a_mesh_that_misses_the_band_edges_eV": 1.66}}, {"height_ang": 2.83, "segregation_energy_eV": {"r2SCAN": 0.021}, "r2SCAN": {"without_the_guest": {"stacking": "cubic", "neighbours_ang": "4 C at 1.886", "bader_charge_e": 2.9}, "neighbours_ang": "2 C at 1.550", "move_off_the_site_ang": 0.46, "bader_charge_e": -0.85, "moment_muB": -0.0, "gap_on_a_mesh_that_misses_the_band_edges_eV": 1.66}}, {"height_ang": -4.73, "segregation_energy_eV": {"r2SCAN": 0.022}, "r2SCAN": {"without_the_guest": {"stacking": "cubic", "neighbours_ang": "4 C at 1.886", "bader_charge_e": 2.89}, "neighbours_ang": "2 C at 1.550", "move_off_the_site_ang": 0.47, "bader_charge_e": -0.85, "moment_muB": 0.0, "gap_on_a_mesh_that_misses_the_band_edges_eV": 1.66}}, {"height_ang": -12.27, "segregation_energy_eV": {"r2SCAN": 0.0}, "r2SCAN": {"without_the_guest": {"stacking": "cubic", "neighbours_ang": "4 C at 1.886", "bader_charge_e": 2.89}, "neighbours_ang": "2 C at 1.551", "move_off_the_site_ang": 0.47, "bader_charge_e": -0.85, "moment_muB": 0.0, "gap_on_a_mesh_that_misses_the_band_edges_eV": 1.64}}, {"height_ang": 12.9, "role": "the reference", "stands_at_eV": 0.0, "r2SCAN": {"without_the_guest": {"stacking": "cubic", "neighbours_ang": "4 C at 1.886", "bader_charge_e": 2.89}, "neighbours_ang": "2 C at 1.551", "move_off_the_site_ang": 0.47, "bader_charge_e": -0.85, "moment_muB": 0.0, "gap_on_a_mesh_that_misses_the_band_edges_eV": 1.64}}], "change_in_the_fault's_energy_for_each_percent_of_those_sites_mJ_per_m2": {"about": "It's an estimate for dilute guests spread at random, with no segregation. One part sums the energies on the 4 atomic planes of Si nearest the fault, and is uncertain by about 0.4, from the reference alone. The other is from the fault's own stress, as each per cent changes the lattice by +0.018%, taken as alike along all axes.", "r2SCAN": 1.0, "its_parts": {"from_the_sites": 0.8, "from_the_lattice": 0.2}}, "relaxation_volume_at_the_reference_from_the_cell's_pressure_r2SCAN_ang3": 1.1, "clean_fault_r2SCAN": {"energy_mJ_per_m2": 16.6, "expansion_along_the_normal_ang": 0.017, "volume_for_each_site_ang3": 10.34}, "perfect_crystal_r2SCAN": {"space_group": "F-43m (216)", "unstrained_cell_to_which_the_indices_refer": {"a_ang": 4.356, "b_ang": 4.356, "c_ang": 4.356, "alpha": 90.0, "beta": 90.0, "gamma": 90.0}, "bulk_modulus_at_fixed_shape_and_sites_GPa": 227, "unstrained_gap_eV": 1.72}, "structures_r2SCAN": {"about": "The atoms are those nearest the guest, in Å from it, with z along the fault's normal.", "cell_ang": [[9.241, -5.336, 0.0], [0.0, 10.671, 0.0], [0.0, 0.0, 27.684]], "at_a_height_of_0.32_ang": ["O 0.000 0.000 0.000", "C 1.186 -0.685 -0.717", "C -0.185 0.107 1.542", "C -2.084 -0.835 -0.977", "C -0.319 2.222 -0.977", "Si 1.303 -0.752 2.285", "Si 2.778 0.203 -0.218", "Si 1.213 -2.508 -0.218", "Si -1.812 -0.735 2.189", "Si -0.269 1.937 2.189", "Si 1.161 -0.670 -2.702", "Si 1.243 2.874 -0.264", "Si -1.867 -2.513 -0.264", "C 1.252 -2.523 1.661", "C 2.811 0.177 1.661", "C -0.350 0.202 -3.381", "Si -3.417 0.197 -0.265", "Si -1.879 2.861 -0.265", "Si -1.896 -0.706 -2.798", "Si -0.336 1.995 -2.798"], "at_the_reference": ["O 0.000 0.000 0.000", "C 0.000 0.214 1.535", "C 0.000 -1.369 -0.731", "C 1.748 1.401 -0.997", "C -1.748 1.401 -0.997", "Si 1.567 -2.297 -0.238", "Si -1.568 -0.568 2.238", "Si -1.567 -2.297 -0.238", "Si 1.568 -0.568 2.239", "Si 0.000 2.089 2.146", "Si 0.000 -1.314 -2.712", "Si 3.095 0.381 -0.277", "Si -3.095 0.381 -0.277", "C -1.561 -2.336 1.635", "C 1.561 -2.336 1.635", "Si 1.545 3.073 -0.287", "Si -1.546 3.073 -0.287", "Si 1.547 1.303 -2.814", "Si -1.547 1.303 -2.814"]}, "notes_on_the_results": {"doubts": ["Though O has no moment, these aren't closed shells, as two carbon atoms beside it carry opposite moments of about 0.5 μB."]}, "run_times": ["r²SCAN relaxation of the perfect crystal, in the DFT code (2 atoms): 8 s on 8 vCPUs (AMD EPYC).", "r²SCAN relaxation of a fault, with single points of it and of the perfect crystal, in the DFT code (22 atoms): 28 s on 16 vCPUs (AMD EPYC).", "a search of a guest's sites and forms on the learned potential PET-MAD (264 atoms): 122 s on 16 vCPUs (Intel Xeon).", "r²SCAN runs of the wide cell without a guest, in the DFT code, 2 runs (264 atoms): 27 to 47 s each on 16 vCPUs (AMD EPYC).", "r²SCAN relaxation and single point of a guest at one site, in the DFT code, 48 runs (264 atoms): 753 to 2,658 s each on 16 vCPUs (AMD EPYC, AMD EPYC 9755, Intel Xeon 6975P-C, Intel Xeon Platinum 8259CL).", "HSE06 single points on r²SCAN's structures, in the DFT code (264 atoms): 51 s on one H100.", "PBEsol search for the perfect crystal's volume, in the DFT code (2 atoms): 3 s on 8 vCPUs (AMD EPYC).", "PBEsol single points on r²SCAN's structures, in the DFT code, 3 runs (264 atoms): 289 to 307 s each on 16 vCPUs (AMD EPYC 9755)."]}